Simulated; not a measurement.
{"series": "Adsorption of compounds of Mo on fluorinated monoclinic HfO₂(-111), with 18.3 F per nm²", "what_changes": "the ligands", "about": "These values are gathered from the members' own records, and the series may have further members that aren't given here. A pair of members is compared in the methods that have both. The methods disagree on it if two put it in opposite orders, each by more than any stated margin, and it's otherwise too close to tell if one is within that margin. Signs are counted likewise. A percentage is null where the mean size is within the margin. Agreement between methods doesn't show that they're right.", "quantities": [{"quantity": "adsorption energy, in eV", "methods_and_checks": ["Plane-wave PAW DFT, with one adsorbate in a periodic slab's cell. A learned potential proposed the poses, r²SCAN+rVV10 relaxed the best, and the other functionals took its lowest structure, which they relaxed again on metals and left as it was elsewhere, so another form may be lower in them. Each value is for the lowest structure found in which the adsorbate stays whole, counted from the clean slab and the free adsorbate, and is negative for binding. A member that reacted in every start, or in effect in its lowest structure, is missing. Reactions weren't searched for and no barrier was calculated, so a member with no remark on a lower product may be only metastable too. Members can also differ in their cell, as each one's coverage shows, and unlike surfaces in their slab's thickness and in how fully they're ended."], "members": [{"member": "MoO2Cl2", "note": "0.8 per nm²; O bonded to the surface's Hf at 2.18 Å, with 1 Hf–F bond of the slab opened; counted from a metastable form of the clean slab; its class is unchecked against measurements", "r²SCAN+rVV10": -1.11, "rev-vdW-DF2": -0.8, "RPBE-D3": -0.65, "HSE06-D3": -1.22, "ωB97M-V": -1.05}, {"member": "MoOCl4", "note": "0.8 per nm²; Mo bonded to the surface's F at 2.46 Å; counted from a metastable form of the clean slab; its class is unchecked against measurements", "r²SCAN+rVV10": -0.77, "rev-vdW-DF2": -0.56, "RPBE-D3": -0.61, "HSE06-D3": -0.92, "ωB97M-V": -0.84}, {"member": "MoCl5", "note": "0.8 per nm²; Cl bonded to the surface's Hf at 2.45 Å, with 1 Mo–Cl bond much stretched, with 2 Hf–O and 3 Hf–F bonds of the slab opened; counted from a metastable form of the clean slab; its class is unchecked against measurements; its own record has a doubt", "r²SCAN+rVV10": -1.17, "rev-vdW-DF2": -0.99, "RPBE-D3": -1.13, "HSE06-D3": -1.37, "ωB97M-V": -1.31}, {"member": "MoF6", "note": "0.8 per nm²; F bonded to the surface's Hf at 2.37 Å, with 1 Hf–F bond of the slab opened; counted from a metastable form of the clean slab; its class is unchecked against measurements", "r²SCAN+rVV10": -0.54, "rev-vdW-DF2": -0.28, "RPBE-D3": -0.21, "HSE06-D3": -0.56, "ωB97M-V": -0.51}, {"member": "Mo(CO)6", "note": "0.8 per nm²; O bonded to the surface's Hf at 2.44 Å, with 1 Hf–F bond of the slab opened; counted from a metastable form of the clean slab; its class is unchecked against measurements", "r²SCAN+rVV10": -0.7, "rev-vdW-DF2": -0.44, "RPBE-D3": -0.31, "HSE06-D3": -0.8, "ωB97M-V": -0.72}], "agreement": {"margin": 0.05, "all methods": {"on_each_member's_sign": {"agree": 5, "disagree": 0}, "on_each_pair's_order": {"agree": 9, "disagree": 0, "too_close_to_tell": 1}}, "rev-vdW-DF2 against r²SCAN+rVV10": {"on_each_member's_sign": {"agree": 5, "disagree": 0}, "on_each_pair's_order": {"agree": 10, "disagree": 0}, "mean_difference": 0.244, "mean_absolute_difference_as_percent_of_the_mean_size": 28.4, "mean_absolute_difference_in_changes_between_members_as_percent_of_their_mean_size": 18.6}, "RPBE-D3 against r²SCAN+rVV10": {"on_each_member's_sign": {"agree": 5, "disagree": 0}, "on_each_pair's_order": {"agree": 9, "disagree": 0, "too_close_to_tell": 1}, "mean_difference": 0.276, "mean_absolute_difference_as_percent_of_the_mean_size": 32.2, "mean_absolute_difference_in_changes_between_members_as_percent_of_their_mean_size": 64.1}, "HSE06-D3 against r²SCAN+rVV10": {"on_each_member's_sign": {"agree": 5, "disagree": 0}, "on_each_pair's_order": {"agree": 10, "disagree": 0}, "mean_difference": -0.116, "mean_absolute_difference_as_percent_of_the_mean_size": 13.5, "mean_absolute_difference_in_changes_between_members_as_percent_of_their_mean_size": 24.6}, "ωB97M-V against r²SCAN+rVV10": {"on_each_member's_sign": {"agree": 5, "disagree": 0}, "on_each_pair's_order": {"agree": 10, "disagree": 0}, "mean_difference": -0.028, "mean_absolute_difference_as_percent_of_the_mean_size": 7.5, "mean_absolute_difference_in_changes_between_members_as_percent_of_their_mean_size": 29.9}}}]}